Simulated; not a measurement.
{"material": "I4₁/amd CaCrO₄(110) on Fm-3m SrSe(100)", "family": "junctions of semiconductors and insulators", "design": {"substrate": "SrSe", "film": "CaCrO4", "fit": 1}, "method": "One abrupt interface between two stoichiometric slabs in vacuum, at 0 K, with the film strained to the substrate. Indices are on the axes of each space group's standard setting. Each crystal was relaxed beforehand in r²SCAN+rVV10 in VASP. The learned potential PET-MAD ranked its faces and endings, and with D3 chose the arrangement, and but for magnetic metals and some other magnets set the film's thinning and inner displacements and each slab's far face, which DFT holds as they are. r²SCAN+rVV10 in our DFT code (PAW, 480 eV, dipole correction) relaxed up to 6 Å on each side of the interface, and the same atoms of each slab alone, for up to three pairs of endings. The values are those of the pair with the highest work of separation less the cost of its two cuts, which is the potential's less what the bare slabs gain in DFT. Band edges are those of the unstrained bulk crystals in HSE06, plus any spin–orbit shift from r²SCAN in VASP, lined up by the atoms' potentials in each slab's middle, and followed to the interface along any field there.", "check_against_measurements": {"summary": "The valence offsets were compared with published measurements on 103 pairs, whatever face was measured, and the conduction offsets on 40, many of them derived from measured gaps. They were 0.91 and 0.93 eV off (root mean square). Half of the valence offsets were within 0.38 eV, but 19 missed by over 1 eV, and the worst by 3.9 eV. Sorted afterwards, those with a face that is said to be made neutral by a partly filled plane, or with a warning of a field, did no better than predicting no change, and those with a gap of over 6 eV were about 1.2 eV off. The work and the dipole are unchecked. About a fifth of the library was added after this comparison: most of its magnets, ordered alloys and semimetals, every crystal of over 24 atoms, and those with Pr, Nd or a noble gas.", "properties": {"valence offset": {"bar": "missed, with a mean error in a change of 0.92 eV, against a bar of 0.35 and 1.76 for predicting no change", "least_change_taken_as_resolved": "0.95 eV"}, "conduction offset": {"bar": "missed, with a mean error in a change of 0.70 eV, against a bar of 0.35 and 1.42 for predicting no change", "least_change_taken_as_resolved": "0.95 eV"}}}, "known_limit": "Our DFT code often warns that a k-mesh, which is shifted off Γ, lacks the crystal's symmetry. For 107 bulk crystals with that warning, the HSE06 gaps were within 0.1 eV of VASP's. Its effect on the slabs is untested.", "warnings": ["Nothing tests how far the two crystals would react in time, or whether this interface could be grown. Other faces, endings or oxygen contents can give very different values."], "caution": "Some of these results are doubtful; see the notes after them.", "substrate": {"formula": "SrSe", "space_group": "Fm-3m", "lattice_lengths_A": [6.251, 6.251, 6.251], "face": "(100)", "cells_in_the_ending": 1, "outer_planes_before_relaxing": "SrSe, SrSe at 3.1 Å", "on_the_relaxed_bare_face": "each element's outermost atom lies at a depth of 0.0 Å for Se and 0.1 Å for Sr", "hse06_gap_eV": 2.94, "r2scan_rvv10_gap_without_spin_orbit_coupling_eV": 2.6, "spin_orbit_coupling_included": true, "bare_ionisation_energy_eV": 4.91, "bare_electron_affinity_eV": 1.97}, "film": {"formula": "CaCrO4", "space_group": "I4_1/amd", "lattice_lengths_A": [7.217, 7.217, 6.256], "face": "(110)", "cells_in_the_ending": 1, "outer_planes_before_relaxing": "O₂, CaCr at 0.9 Å, O₂ at 1.9 Å, O₂ at 2.6 Å", "on_the_relaxed_bare_face": "each element's outermost atom lies at a depth of 0.0 Å for O, 0.9 Å for Cr and 1.1 Å for Ca", "note": "The lattice lengths are the unstrained crystal's, and the bare levels the strained film's.", "hse06_gap_eV": 3.56, "r2scan_rvv10_gap_without_spin_orbit_coupling_eV": 2.47, "spin_orbit_coupling_included": false, "bare_ionisation_energy_eV": 8.56, "bare_electron_affinity_eV": 5.0}, "fit": "3 cells of CaCrO₄(110) on 5 of SrSe(100), with [001] along [001], in 97.7 Å² and 204 atoms; the film is strained by +2.1% and −0.1% in the plane and −2.5% along its normal", "values": {"valence_offset_eV": -3.01, "conduction_offset_eV": -2.39, "work_of_separation_J_per_m2": 0.48, "shortest_distance_across_A": 2.49, "interface_dipole_eV": 0.64, "alignment": "staggered (type II), with the lower conduction edge in CaCrO₄ and the higher valence edge in SrSe"}, "standard_errors": {"valence_offset_eV": 0.2, "conduction_offset_eV": 0.2, "interface_dipole_eV": 0.2}, "definitions": {"valence_offset_eV": "The film's valence edge less the substrate's.", "conduction_offset_eV": "The film's conduction edge less the substrate's.", "work_of_separation_J_per_m2": "The energy to part the interface into two relaxed slabs, with the film still strained.", "shortest_distance_across_A": "The shortest distance between an atom of the substrate and one of the film.", "interface_dipole_eV": "How far joining raises the film's levels against the substrate's, from where a common vacuum level puts them.", "standard_errors": "Rough allowances for tied endings, a field in a slab, charge in r²SCAN's bands or a semimetal's gap on the k-mesh. They aren't statistical, and leave out the method's own error."}, "search": ["the learned potential PET-MAD, with D3's dispersion, relaxed 32 placings, and has a work of separation of 0.57 J/m² for this one", "SrSe ends, before relaxing and in one cell of its face, in SrSe, SrSe at 3.1 Å", "CaCrO₄ ends, before relaxing and in one cell of its face, in O₂, CaCr at 0.9 Å, O₂ at 1.9 Å, O₂ at 2.6 Å"], "other_endings": [], "bonding": "shortest distance across 2.49 Å (O–Sr, the film's atom first); contacts within 1.17 times their covalent radii and 0.7 Å of both atoms' shortest: O–Sr 4.1 per nm² at 2.49–2.54 Å", "structure": {"cell_A": [[4.42, 4.42, 0.0], [-13.261, 8.84, 0.0], [0.0, 0.0, 51.2]], "symbols": "Sr Se Sr Se Sr Se Sr Se Sr Se Sr Se Sr Se Sr Se Sr Se Sr Se Sr Se Sr Se Sr Se Sr Se Sr Se Sr Se Sr Se Sr Se Sr Se Sr Se Sr Se Sr Se Sr Se Sr Se Sr Se Sr Se Sr Se Sr Se Sr Se Sr Se O O Ca Cr O O O O Ca Cr O O O O Ca Cr O O O O Ca Cr O O O O Ca Cr O O O O Ca Cr O O O O Ca Cr O O O O Ca Cr O O O O Ca Cr O O O O Ca Cr O O O O Ca Cr O O O O Ca Cr O O O O Ca Cr O O O O Ca Cr O O O O Ca Cr O O O O Ca Cr O O O O Ca Cr O O O O Ca Cr O O O O Ca Cr O O O O Ca Cr O O O O Ca Cr O O O O Ca Cr O O O O Ca Cr O O O O Ca Cr O O", "substrate_atoms": 60, "positions_from_the_learned_potential_A": [[-6.63, 11.05, 6.93], [-8.84, 8.84, 6.84], [-8.84, 8.85, 9.96], [-6.63, 11.05, 9.99], [-6.63, 11.05, 13.1], [-8.84, 8.84, 13.1], [-8.84, 8.84, 16.22], [-6.63, 11.05, 16.22], [-6.59, 11.07, 19.44], [-8.81, 8.87, 19.35], [-8.8, 8.95, 22.58], [-6.56, 11.15, 22.52], [-2.21, 6.63, 6.93], [-4.42, 4.42, 6.84], [-4.42, 4.43, 9.96], [-2.21, 6.63, 9.99], [-2.21, 6.63, 13.1], [-4.42, 4.42, 13.1], [-4.42, 4.42, 16.22], [-2.21, 6.63, 16.22], [-2.27, 6.58, 19.38], [-4.48, 4.38, 19.28], [-4.51, 4.26, 22.42], [-2.3, 6.44, 22.44], [-6.63, 6.63, 6.93], [-4.42, 8.84, 6.84], [-4.42, 8.85, 9.96], [-6.63, 6.63, 9.99], [-6.63, 6.63, 13.1], [-4.42, 8.84, 13.1], [-4.42, 8.84, 16.22], [-6.63, 6.63, 16.22], [-6.67, 6.6, 19.44], [-4.45, 8.81, 19.35], [-4.46, 8.72, 22.58], [-6.7, 6.52, 22.53], [2.21, 2.21, 6.93], [0.0, 0.0, 6.84], [-13.26, 8.85, 9.96], [2.21, 2.21, 9.99], [2.21, 2.21, 13.1], [0.0, 0.0, 13.1], [0.0, 0.0, 16.22], [2.21, 2.21, 16.22], [-10.99, 11.09, 19.38], [-13.2, 8.88, 19.28], [0.09, 0.14, 22.43], [2.31, 2.39, 22.44], [-2.21, 2.21, 6.93], [0.0, 4.42, 6.84], [0.0, 4.43, 9.96], [-2.21, 2.21, 9.99], [-2.21, 2.21, 13.1], [0.0, 4.42, 13.1], [0.0, 4.42, 16.22], [-2.21, 2.21, 16.22], [-2.21, 2.21, 19.35], [0.0, 4.42, 19.28], [0.0, 4.41, 22.37], [-2.21, 2.2, 22.34], [-7.24, 5.71, 44.36], [1.34, 4.61, 44.36], [-2.22, 2.22, 43.27], [-0.01, 4.42, 43.46], [-5.89, 4.51, 42.54], [-0.02, 5.82, 42.54], [-2.91, 6.52, 41.81], [-3.0, 3.8, 41.81], [-0.74, 7.37, 40.93], [-2.95, 5.16, 40.89], [-1.6, 5.21, 39.97], [-4.3, 5.11, 39.97], [0.85, 6.62, 39.32], [-2.34, 8.13, 39.32], [-0.0, 4.43, 38.4], [-3.69, 8.11, 38.4], [2.09, 5.3, 37.44], [-3.57, 9.44, 37.44], [-5.04, 4.29, 36.88], [-0.86, 6.03, 36.87], [-2.95, 5.16, 35.91], [-0.74, 7.37, 35.92], [-3.85, 3.1, 34.93], [-2.06, 7.23, 34.95], [-7.22, 5.76, 34.4], [1.31, 4.57, 34.4], [-2.22, 2.22, 33.43], [-0.0, 4.42, 33.43], [-6.02, 4.56, 32.47], [0.12, 5.76, 32.47], [-2.83, 6.5, 31.9], [-3.07, 3.82, 31.9], [-0.74, 7.37, 30.94], [-2.95, 5.16, 30.94], [-1.61, 5.19, 29.97], [-4.32, 5.16, 30.05], [0.85, 6.62, 29.19], [-2.39, 8.22, 29.42], [-0.01, 4.43, 28.34], [-3.71, 8.18, 28.46], [2.1, 5.27, 27.35], [-3.61, 9.52, 27.51], [-5.02, 4.32, 27.14], [-0.72, 6.07, 26.48], [-2.95, 5.33, 26.06], [-0.85, 7.64, 25.95], [-4.14, 3.69, 24.82], [-2.34, 7.76, 25.36], [-1.35, 4.24, 44.36], [-10.45, 7.55, 44.36], [-9.58, 9.58, 43.27], [-7.37, 11.79, 43.46], [0.0, 3.04, 42.54], [-11.8, 8.76, 42.54], [2.99, 5.05, 41.81], [-10.36, 11.17, 41.81], [0.73, 1.48, 40.93], [2.94, 3.69, 40.89], [-8.97, 12.58, 39.97], [1.59, 3.64, 39.97], [-10.94, 9.56, 39.32], [-0.86, 2.23, 39.32], [-7.37, 11.79, 38.4], [-2.22, 2.21, 38.4], [-9.7, 8.24, 37.44], [-2.09, 3.55, 37.44], [0.85, 2.81, 36.88], [-12.65, 8.98, 36.87], [2.94, 3.69, 35.91], [0.73, 1.48, 35.92], [-11.22, 10.46, 34.93], [-0.59, 1.34, 34.95], [-1.32, 4.29, 34.4], [-10.48, 7.51, 34.4], [-9.58, 9.58, 33.43], [-7.37, 11.79, 33.43], [-0.12, 3.09, 32.47], [-11.67, 8.71, 32.47], [3.06, 5.02, 31.9], [-10.44, 11.19, 31.9], [0.73, 1.48, 30.94], [2.94, 3.69, 30.94], [-8.95, 12.54, 30.04], [1.6, 3.67, 29.98], [-10.88, 9.48, 29.41], [-0.86, 2.24, 29.19], [-7.37, 11.72, 28.53], [-2.22, 2.22, 28.28], [-9.66, 8.17, 27.51], [-2.12, 3.59, 27.36], [0.71, 2.79, 26.48], [-12.68, 8.96, 27.15], [2.93, 3.53, 26.07], [0.83, 1.21, 25.95], [-10.94, 9.93, 25.37], [-0.29, 0.73, 24.81], [-8.71, 11.6, 44.36], [-4.56, 6.08, 44.36], [-3.69, 8.11, 43.27], [-5.9, 5.9, 43.46], [-7.36, 10.4, 42.54], [-5.91, 7.29, 42.54], [-8.8, 7.99, 41.81], [-4.47, 9.7, 41.81], [-6.64, 8.84, 40.93], [-8.85, 6.64, 40.89], [-7.49, 6.69, 39.97], [-5.78, 11.0, 39.97], [-5.04, 8.09, 39.32], [-8.23, 9.6, 39.32], [-5.9, 5.9, 38.4], [-9.58, 9.58, 38.4], [-3.81, 6.77, 37.44], [-9.46, 10.92, 37.44], [-6.51, 10.18, 36.88], [-6.75, 7.51, 36.87], [-8.85, 6.63, 35.91], [-6.64, 8.85, 35.92], [-5.32, 8.99, 34.93], [-7.96, 8.71, 34.95], [-8.69, 11.65, 34.4], [-4.58, 6.04, 34.4], [-3.69, 8.11, 33.43], [-5.9, 5.9, 33.43], [-7.49, 10.45, 32.47], [-5.78, 7.23, 32.47], [-8.72, 7.97, 31.9], [-4.54, 9.72, 31.9], [-6.64, 8.84, 30.94], [-8.85, 6.64, 30.94], [-7.49, 6.67, 30.01], [-5.78, 11.02, 30.02], [-5.09, 8.15, 29.32], [-8.18, 9.54, 29.33], [-5.9, 5.97, 28.53], [-9.57, 9.51, 28.46], [-3.75, 6.79, 27.58], [-9.51, 10.9, 27.57], [-6.62, 10.21, 26.77], [-6.64, 7.48, 26.77], [-8.85, 6.63, 26.0], [-6.63, 8.84, 25.85], [-5.25, 8.98, 24.97], [-8.01, 8.7, 24.96]], "relaxed_positions_A": [[-6.63, 11.05, 6.93], [-8.84, 8.84, 6.84], [-8.84, 8.85, 9.96], [-6.63, 11.05, 9.99], [-6.63, 11.05, 13.1], [-8.84, 8.84, 13.1], [-8.84, 8.84, 16.22], [-6.63, 11.05, 16.22], [-6.58, 11.08, 19.41], [-8.81, 8.88, 19.39], [-8.78, 8.97, 22.54], [-6.53, 11.18, 22.59], [-2.21, 6.63, 6.93], [-4.42, 4.42, 6.84], [-4.42, 4.43, 9.96], [-2.21, 6.63, 9.99], [-2.21, 6.63, 13.1], [-4.42, 4.42, 13.1], [-4.42, 4.42, 16.22], [-2.21, 6.63, 16.22], [-2.28, 6.57, 19.36], [-4.49, 4.37, 19.32], [-4.55, 4.24, 22.4], [-2.34, 6.39, 22.55], [-6.63, 6.63, 6.93], [-4.42, 8.84, 6.84], [-4.42, 8.85, 9.96], [-6.63, 6.63, 9.99], [-6.63, 6.63, 13.1], [-4.42, 8.84, 13.1], [-4.42, 8.84, 16.22], [-6.63, 6.63, 16.22], [-6.68, 6.6, 19.41], [-4.45, 8.8, 19.39], [-4.48, 8.71, 22.54], [-6.72, 6.5, 22.59], [2.21, 2.21, 6.93], [0.0, 0.0, 6.84], [-13.26, 8.85, 9.96], [2.21, 2.21, 9.99], [2.21, 2.21, 13.1], [0.0, 0.0, 13.1], [0.0, 0.0, 16.22], [2.21, 2.21, 16.22], [-10.98, 11.11, 19.36], [-13.19, 8.89, 19.32], [0.13, 0.18, 22.4], [2.34, 2.44, 22.55], [-2.21, 2.21, 6.93], [0.0, 4.42, 6.84], [0.0, 4.43, 9.96], [-2.21, 2.21, 9.99], [-2.21, 2.21, 13.1], [0.0, 4.42, 13.1], [0.0, 4.42, 16.22], [-2.21, 2.21, 16.22], [-2.21, 2.21, 19.32], [-0.0, 4.42, 19.31], [-0.0, 4.42, 22.35], [-2.21, 2.21, 22.36], [-7.24, 5.71, 44.29], [1.34, 4.61, 44.29], [-2.22, 2.21, 43.21], [-0.01, 4.42, 43.4], [-5.89, 4.51, 42.47], [-0.02, 5.82, 42.48], [-2.91, 6.52, 41.74], [-3.0, 3.8, 41.74], [-0.74, 7.37, 40.87], [-2.95, 5.16, 40.83], [-1.6, 5.21, 39.91], [-4.3, 5.11, 39.91], [0.85, 6.62, 39.26], [-2.34, 8.13, 39.26], [-0.0, 4.43, 38.34], [-3.69, 8.11, 38.34], [2.09, 5.3, 37.38], [-3.56, 9.44, 37.38], [-5.04, 4.29, 36.82], [-0.86, 6.03, 36.81], [-2.95, 5.16, 35.85], [-0.74, 7.37, 35.85], [-3.85, 3.1, 34.87], [-2.06, 7.23, 34.88], [-7.22, 5.76, 34.34], [1.31, 4.56, 34.34], [-2.21, 2.22, 33.37], [-0.0, 4.42, 33.36], [-6.02, 4.56, 32.41], [0.12, 5.76, 32.4], [-2.83, 6.5, 31.84], [-3.07, 3.82, 31.83], [-0.74, 7.37, 30.87], [-2.95, 5.16, 30.88], [-1.61, 5.19, 29.92], [-4.33, 5.16, 30.0], [0.85, 6.61, 29.17], [-2.38, 8.22, 29.38], [-0.01, 4.43, 28.23], [-3.7, 8.17, 28.42], [2.12, 5.27, 27.33], [-3.62, 9.51, 27.48], [-4.97, 4.32, 27.13], [-0.72, 6.05, 26.48], [-2.93, 5.35, 25.94], [-0.82, 7.63, 25.94], [-4.13, 3.66, 24.79], [-2.31, 7.77, 25.37], [-1.35, 4.23, 44.29], [-10.45, 7.55, 44.29], [-9.58, 9.58, 43.21], [-7.37, 11.79, 43.4], [0.01, 3.04, 42.47], [-11.8, 8.76, 42.48], [2.99, 5.05, 41.74], [-10.36, 11.17, 41.74], [0.73, 1.48, 40.87], [2.94, 3.69, 40.83], [-8.97, 12.58, 39.91], [1.59, 3.64, 39.91], [-10.94, 9.56, 39.26], [-0.86, 2.23, 39.26], [-7.37, 11.79, 38.34], [-2.21, 2.21, 38.34], [-9.7, 8.24, 37.38], [-2.09, 3.55, 37.38], [0.86, 2.81, 36.82], [-12.65, 8.98, 36.81], [2.94, 3.69, 35.85], [0.73, 1.48, 35.85], [-11.22, 10.46, 34.87], [-0.59, 1.34, 34.88], [-1.32, 4.28, 34.34], [-10.48, 7.51, 34.34], [-9.58, 9.58, 33.37], [-7.37, 11.79, 33.36], [-0.12, 3.09, 32.41], [-11.67, 8.71, 32.4], [3.07, 5.02, 31.84], [-10.44, 11.19, 31.83], [0.73, 1.48, 30.87], [2.94, 3.69, 30.88], [-8.95, 12.54, 29.99], [1.6, 3.67, 29.93], [-10.89, 9.48, 29.38], [-0.86, 2.25, 29.17], [-7.37, 11.73, 28.44], [-2.22, 2.22, 28.25], [-9.65, 8.18, 27.48], [-2.13, 3.58, 27.33], [0.7, 2.8, 26.48], [-12.73, 8.95, 27.13], [2.92, 3.5, 25.94], [0.81, 1.22, 25.94], [-10.96, 9.92, 25.37], [-0.3, 0.77, 24.79], [-8.71, 11.6, 44.29], [-4.56, 6.08, 44.29], [-3.69, 8.11, 43.21], [-5.9, 5.9, 43.4], [-7.36, 10.4, 42.47], [-5.91, 7.29, 42.48], [-8.8, 7.99, 41.74], [-4.47, 9.7, 41.74], [-6.64, 8.84, 40.87], [-8.85, 6.64, 40.83], [-7.49, 6.69, 39.91], [-5.78, 11.0, 39.91], [-5.04, 8.09, 39.26], [-8.23, 9.6, 39.26], [-5.9, 5.9, 38.34], [-9.58, 9.58, 38.34], [-3.81, 6.77, 37.38], [-9.46, 10.92, 37.38], [-6.51, 10.18, 36.82], [-6.75, 7.51, 36.81], [-8.85, 6.63, 35.85], [-6.64, 8.85, 35.85], [-5.32, 8.99, 34.87], [-7.96, 8.71, 34.88], [-8.69, 11.65, 34.34], [-4.58, 6.04, 34.34], [-3.69, 8.11, 33.37], [-5.9, 5.9, 33.36], [-7.49, 10.45, 32.41], [-5.78, 7.23, 32.4], [-8.72, 7.97, 31.84], [-4.54, 9.72, 31.83], [-6.64, 8.84, 30.87], [-8.85, 6.64, 30.88], [-7.49, 6.67, 29.96], [-5.79, 11.03, 29.97], [-5.08, 8.13, 29.3], [-8.19, 9.56, 29.3], [-5.9, 5.96, 28.44], [-9.57, 9.52, 28.42], [-3.75, 6.79, 27.54], [-9.52, 10.9, 27.54], [-6.61, 10.21, 26.76], [-6.66, 7.47, 26.76], [-8.85, 6.63, 25.92], [-6.63, 8.84, 25.84], [-5.27, 8.97, 24.95], [-8.0, 8.72, 24.94]], "largest_force_eV_per_A": 0.041}, "notes_on_the_results": {"warnings": ["In r²SCAN's narrower gaps the two crystals' bands overlap, so charge that passes between them may make the offsets too small."]}, "run_times": ["structure search with the learned potential PET-MAD and D3 (204 atoms): 489 s on 16 vCPUs (Intel Xeon).", "r²SCAN+rVV10 potentials and edges of a bulk crystal in our DFT code, 2 runs (2 to 12 atoms): 6 to 7 s each on 16 vCPUs (Intel Xeon).", "HSE06 band edges of a bulk crystal in our DFT code, 2 runs (2 to 12 atoms): 6 to 11 s each on 16 vCPUs (AMD EPYC, Intel Xeon).", "r²SCAN+rVV10 relaxation of a slab in our DFT code, 3 runs (60 to 204 atoms): 92 to 1,838 s each on 16 vCPUs (Intel Xeon).", "r²SCAN+rVV10 single point of a slab in our DFT code, 3 runs (60 to 204 atoms): 82 to 428 s each on 16 vCPUs (Intel Xeon)."]}